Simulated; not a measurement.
{"subject": "Segregation of Si to the Σ9 (221)[1-10] symmetric tilt boundary of Ir (fcc)", "series": ["Guests at the Σ9 (221)[1-10] symmetric tilt boundary of Ir (fcc), in which the guest changes", "Si at the grain boundaries of Ir (fcc), in which the boundary changes", "Si at the Σ9 (221)[1-10] symmetric tilt boundary of fcc metals, in which the host changes"], "method": "Plane-wave PAW r²SCAN, at a cutoff of 570 eV, with no spin–orbit coupling, zero-point energy or entropy. The periodic cell has 152 sites and one guest for every 0.89 nm² of the boundary, 9.8 Å from its images. Its size is fixed, and its second boundary, whose atoms are held, is 12.5 Å away. The learned potential PET-MAD proposed forms at the boundary from 56 starts. r²SCAN relaxed 6 of those forms, mostly the likeliest to be lowest. The perfect crystal, in a cell of 108 sites, was searched likewise. The starts had the guest both on sites and in holes, and an atom that it replaces goes to the perfect crystal. A guest beside a vacancy wasn't tried, and a large one may lie lower there. Relaxations ran to 0.015 eV/Å, looser than the program's default, on 4 k-points with a Gaussian smearing of 0.25 eV. Each energy is a single point on 28 k-points, at a smearing of 0.15 eV, with a search for lower electronic states, extrapolated to no smearing. In those the program solves a few k-points and interpolates to the rest, which isn't its default, and the search's trials take a coarser mesh. The other cells' meshes are about as dense. The other methods are such single points on r²SCAN's lowest structures, scaled to their own volume of Ir: PBEsol (330 eV, lengths × 0.9959) and RPBE (330 eV, lengths × 1.011). Neighbours are an element's atoms up to 1.25 times as far as its nearest. A segregation energy is a form's energy less that of the guest's lowest form in the perfect crystal, so a negative one means that the boundary binds it. Whether the guest would dissolve or precipitate isn't tested.", "known_errors": "In our tests on 14 cases in metals, twice the area moved the lowest segregation energy by 0.04 eV on average (6% of the mean size, and at most 0.20 eV), and the change in the work of separation by 0.05 eV on average (5% of the mean size, and at most 0.39 eV). Harder searches on other potentials found a form over 0.05 eV lower, in the bulk or at the boundary, in none of 40 random cases, and on the faces in 1 of 40.", "lab_check": "This sort missed its lab check, of segregation energies in metals. Differences between guests' enthalpies in one metal were off by 0.43 eV, or 139% of their measured size. The median of three of our higher-energy boundaries stood for a polycrystal. Ours is the lowest site's energy at 0 K, while a measurement is made hot, and averages over many sites.", "clean_boundary": {"method": "r²SCAN", "crystal": "fcc", "sigma": 9, "disorientation_deg": 38.94, "energy_J_m2": 1.286, "excess_volume_A": 0.3, "work_of_separation_J_m2": 4.45, "roomiest_hole_radius_A": 2.12, "roomiest_hole_radius_in_the_bulk_A": 1.92, "repeat_in_coincidence_cells": 1, "found_by": "A search of 1,811 trials on interatomic potentials, ranked by the learned PET-MAD, varied the grains' slide, the boundary's number of atoms and its repeat, at the crystal's composition. r²SCAN relaxed the lowest candidates, and this is the lowest of those that ended soundly, or the simplest that ties with it."}, "in_the_perfect_crystal": [{"form": "in place of Ir", "r²SCAN": {"site_without_the_guest": {"neighbours": "12 Ir at a mean 2.72 Å", "Voronoi_volume_A3": 14.2}, "guest_to_neighbours_A": {"Ir": [2.7, 2.7, 2.7, 2.7, 2.7, 2.7, 2.7, 2.7, 2.7, 2.7, 2.7, 2.7]}, "guest_Voronoi_volume_A3": 13.9, "largest_move_of_the_host_A": 0.02, "guest_Bader_charge_e": 1.0}}], "at_the_boundary": [{"form": "interstitial, 0.5 Å from the plane", "such_places_per_nm2": 9.02, "r²SCAN": {"nearest_site_of_the_clean_cell_A": 2.06, "guest_to_neighbours_A": {"Ir": [2.23, 2.3, 2.3, 2.37, 2.47, 2.48, 2.56, 2.56]}, "guest_Voronoi_volume_A3": 12.0, "largest_move_of_the_host_A": 0.18, "guest_Bader_charge_e": 1.95, "segregation_energy_eV": -0.71}}, {"form": "in place of Ir, 1.2 Å from the plane (the roomiest site)", "such_places_per_nm2": 9.02, "r²SCAN": {"site_without_the_guest": {"neighbours": "10 Ir at a mean 2.68 Å", "Voronoi_volume_A3": 15.4}, "guest_to_neighbours_A": {"Ir": [2.46, 2.51, 2.52, 2.63, 2.63, 2.66, 2.75, 2.76, 2.88, 2.88]}, "guest_Voronoi_volume_A3": 14.9, "largest_move_of_the_host_A": 0.15, "guest_Bader_charge_e": 1.12, "segregation_energy_eV": -0.54}}, {"form": "in place of Ir, 0.6 Å from the plane", "such_places_per_nm2": 9.02, "r²SCAN": {"site_without_the_guest": {"neighbours": "10 Ir at a mean 2.67 Å", "Voronoi_volume_A3": 14.9}, "guest_to_neighbours_A": {"Ir": [2.43, 2.53, 2.54, 2.59, 2.6, 2.6, 2.66, 2.67, 2.77, 2.81]}, "guest_Voronoi_volume_A3": 13.8, "largest_move_of_the_host_A": 0.15, "guest_Bader_charge_e": 1.16, "segregation_energy_eV": -0.44}}, {"form": "in place of Ir, 3.7 Å from the plane", "such_places_per_nm2": 9.02, "r²SCAN": {"site_without_the_guest": {"neighbours": "12 Ir at a mean 2.72 Å", "Voronoi_volume_A3": 14.2}, "guest_to_neighbours_A": {"Ir": [2.5, 2.63, 2.63, 2.65, 2.66, 2.71, 2.71, 2.75, 2.75, 2.79, 2.84, 2.84]}, "guest_Voronoi_volume_A3": 13.9, "largest_move_of_the_host_A": 0.1, "guest_Bader_charge_e": 1.09, "segregation_energy_eV": -0.14}}, {"form": "in place of Ir, 2.4 Å from the plane", "such_places_per_nm2": 9.02, "r²SCAN": {"site_without_the_guest": {"neighbours": "11 Ir at a mean 2.71 Å", "Voronoi_volume_A3": 15.1}, "guest_to_neighbours_A": {"Ir": [2.6, 2.6, 2.62, 2.62, 2.72, 2.72, 2.75, 2.75, 2.77, 2.77, 2.83]}, "guest_Voronoi_volume_A3": 14.9, "largest_move_of_the_host_A": 0.06, "guest_Bader_charge_e": 0.95, "segregation_energy_eV": -0.04}}, {"form": "in place of Ir, 3.0 Å from the plane (the tightest site)", "such_places_per_nm2": 9.02, "r²SCAN": {"site_without_the_guest": {"neighbours": "12 Ir at a mean 2.71 Å", "Voronoi_volume_A3": 14.0}, "guest_to_neighbours_A": {"Ir": [2.62, 2.64, 2.67, 2.68, 2.68, 2.69, 2.69, 2.69, 2.71, 2.71, 2.72, 2.72]}, "guest_Voronoi_volume_A3": 13.7, "largest_move_of_the_host_A": 0.06, "guest_Bader_charge_e": 1.0, "segregation_energy_eV": -0.04}}], "lowest_form": {"segregation_energy_eV": {"r²SCAN": -0.71, "PBEsol": -0.59, "RPBE": -0.67}, "agreement": "The methods agree on the sign. In r²SCAN, PBEsol and RPBE the boundary binds the guest. They span 0.12 eV, or 17% of the largest."}, "cohesion": {"method": "The cell is parted at the weakest cut that was found for the clean boundary (others may be as weak) by 13 Å of vacuum, with a dipole correction, and relaxed. The change in the work of separation is the guest's energy on the faces less that in its lowest form at the boundary (Rice and Wang's measure), so a positive one strengthens it and a negative one embrittles it. This is ideal brittle parting, with no plasticity, and it matters only as far as the guest gathers there. r²SCAN relaxed 4 of the potential's forms on the faces.", "lab_check": "This sort passed its lab check, of the sign of a guest's effect on cohesion in metals. Most of those measurements are loose, and the size of the change is unchecked.", "with_the_guest_in_its_lowest_form_on_or_just_under_either_face": {"form": "in place of Ir, in the outermost plane of a face", "r²SCAN": {"site_without_the_guest": {"neighbours": "7 Ir at a mean 2.65 Å"}, "guest_to_neighbours_A": {"Ir": [2.45, 2.56, 2.57, 2.59, 2.59, 2.72, 2.73]}, "largest_move_of_the_host_A": 0.06, "guest_Bader_charge_e": 0.76, "change_in_work_function_eV": -0.02, "segregation_energy_eV": -1.65}, "change_in_work_of_separation_eV_per_guest": {"r²SCAN": -0.94, "PBEsol": -1.08, "RPBE": -0.8}, "at_this_coverage": {"r²SCAN": {"J_m2": -0.17, "percent_of_the_clean_work": -3.8}}, "agreement": "The methods agree on the sign. In r²SCAN, PBEsol and RPBE it lowers the work of separation of the boundary. They span 0.28 eV, or 26% of the largest."}, "with_the_guest_left_where_that_cut_finds_it": {"form": "added, 0.4 Å beyond the outermost plane of a face", "r²SCAN": {"guest_to_neighbours_A": {"Ir": [2.36, 2.54, 2.54, 2.54, 2.54]}, "largest_move_of_the_host_A": 0.14, "guest_Bader_charge_e": 0.8, "change_in_work_function_eV": 0.07, "segregation_energy_eV": -1.45}, "change_in_work_of_separation_eV_per_guest": {"r²SCAN": -0.75, "PBEsol": -0.9, "RPBE": -0.64}, "at_this_coverage": {"r²SCAN": {"J_m2": -0.14, "percent_of_the_clean_work": -3.0}}, "agreement": "The methods agree on the sign. In r²SCAN, PBEsol and RPBE it lowers the work of this parting, which isn't the easiest. They span 0.26 eV, or 29% of the largest."}}, "structure": {"about": "The lowest form at the boundary, relaxed in r²SCAN, in Å, from the guest outwards. The boundary is normal to z.", "cell": [[5.438, 8.156, 0.0], [-5.438, 8.156, 0.0], [0.0, 0.0, 24.958]], "atoms": "Si 0.00 0.00 0.00; Ir 0.00 -0.76 -2.10; Ir -1.45 -0.25 1.77; Ir 1.45 -0.25 1.77; Ir 0.00 2.12 1.05; Ir -1.38 1.58 -1.31; Ir 1.38 1.58 -1.31; Ir -1.37 -2.16 -0.07; Ir 1.38 -2.15 -0.07; Ir 0.00 -2.54 2.23; Ir -2.74 -0.71 -1.96; Ir 2.74 -0.71 -1.97; Ir -2.73 1.99 1.04; Ir 2.73 1.99 1.04; Ir 0.00 1.13 3.59; Ir 0.00 3.89 -0.73; Ir -1.36 0.65 -3.89; Ir 1.37 0.65 -3.89; Ir -1.36 -2.98 -2.63; Ir 1.37 -2.98 -2.63; Ir -2.72 -2.55 2.22; Ir 2.72 -2.55 2.22; Ir 0.00 2.92 -3.25; Ir 0.00 -4.31 -0.72; Ir -4.08 -0.20 1.65; Ir 4.09 -0.20 1.65; Ir -4.07 1.52 -1.26; Ir 4.08 1.52 -1.26; Ir -1.35 -1.16 4.22; Ir 1.36 -1.16 4.22; Ir -2.73 1.14 3.57; Ir 2.73 1.14 3.57; Ir -1.37 3.39 2.90; Ir 1.37 3.39 2.91; Ir -2.71 3.83 -0.74; Ir 2.72 3.83 -0.74; Ir 0.00 -1.64 -4.61; Ir -2.73 2.92 -3.26; Ir 2.73 2.92 -3.26; Ir -2.72 -1.61 -4.53; Ir 2.73 -1.61 -4.53; Ir -4.08 0.66 -3.85; Ir 4.08 0.66 -3.85; Ir -1.36 -4.77 2.89; Ir 1.36 -4.77 2.89; Ir 0.00 -3.41 4.80; Ir -4.08 -1.15 4.17; Ir 4.08 -1.15 4.17; Ir -1.36 5.19 -2.61; Ir 1.37 5.19 -2.61; Ir 0.00 5.62 2.21; Ir 0.00 0.19 6.11; Ir 0.00 2.02 -5.79; Ir -1.36 2.48 5.47; Ir 1.36 2.48 5.47; Ir 0.00 -5.25 -3.23; Ir -1.36 6.04 -0.08; Ir 1.37 6.04 -0.08; Ir 0.00 -6.18 1.02; Ir -2.72 -3.41 4.80; Ir 2.72 -3.41 4.80; Ir -1.36 -0.23 -6.44; Ir 1.36 -0.23 -6.44; Ir -1.35 -3.89 -5.17; Ir 1.36 -3.89 -5.17; Ir -2.72 0.20 6.10; Ir 2.73 0.19 6.10; Ir -2.72 2.02 -5.79; Ir 2.72 2.02 -5.79; Ir 0.00 4.75 4.80; Ir -1.36 4.27 -5.16; Ir 1.36 4.27 -5.16; Ir -1.36 -2.05 6.75; Ir 1.36 -2.05 6.75; Ir 0.00 -2.53 -7.09; Ir -4.08 -0.23 -6.42; Ir 4.08 -0.23 -6.42; Ir 0.00 7.46 -1.94; Ir 0.00 -7.03 3.55; Ir 0.00 6.55 -4.53; Ir -2.72 -2.51 -7.06; Ir 2.72 -2.51 -7.06; Ir -1.35 -5.67 5.48; Ir 1.35 -5.67 5.48; Ir -1.36 1.58 7.99; Ir 1.36 1.58 7.99; Ir 0.00 3.86 7.36; Ir 0.00 1.12 -8.35; Ir 0.00 -6.14 -5.79; Ir 0.00 -4.29 7.37; Ir -1.36 3.38 -7.72; Ir 1.36 3.38 -7.72; Ir 0.00 -0.69 8.66; Ir -2.72 3.86 7.37; Ir 2.72 3.86 7.37; Ir -2.72 1.12 -8.35; Ir 2.72 1.12 -8.35; Ir 0.00 5.65 -7.05; Ir -2.72 -0.69 8.66; Ir 2.72 -0.69 8.66; Ir -4.08 1.58 7.99; Ir 4.08 1.57 7.99; Ir -1.36 -1.15 -8.97; Ir 1.36 -1.15 -8.97; Ir -1.36 6.11 6.72; Ir 1.36 6.11 6.72; Ir -1.36 -4.78 -7.73; Ir 1.36 -4.78 -7.73; Ir -1.36 -2.95 9.29; Ir 1.36 -2.95 9.29; Ir -4.08 -1.15 -8.96; Ir 4.08 -1.15 -8.96; Ir 0.00 -7.96 6.09; Ir 0.00 -3.42 -9.63; Ir 0.00 2.93 9.90; Ir -2.72 -3.41 -9.62; Ir 2.72 -3.41 -9.62; Ir -1.36 0.67 10.55; Ir 1.36 0.67 10.56; Ir -2.72 2.93 9.90; Ir 2.72 2.93 9.90; Ir -1.36 2.52 -10.29; Ir 1.36 2.52 -10.29; Ir 0.00 4.74 -9.61; Ir -1.36 5.21 9.28; Ir 1.36 5.21 9.28; Ir 0.00 0.18 -10.85; Ir 0.00 -7.03 -8.35; Ir -2.72 0.19 -10.85; Ir 2.72 0.19 -10.85; Ir 0.00 -5.22 9.90; Ir 0.00 -1.56 11.22; Ir -4.08 0.67 10.55; Ir 4.08 0.67 10.55; Ir 0.00 7.46 8.65; Ir -2.72 -1.56 11.22; Ir 2.72 -1.56 11.22; Ir -1.36 -2.00 -11.47; Ir 1.36 -2.00 -11.47; Ir -1.36 -5.64 -10.29; Ir 1.36 -5.64 -10.29; Ir -4.08 -1.99 -11.47; Ir 4.08 -2.00 -11.47; Ir -1.36 -3.89 11.78; Ir 1.36 -3.89 11.78; Ir 0.00 2.08 12.40; Ir -1.36 4.26 11.78; Ir 1.36 4.26 11.78; Ir -2.72 2.08 12.40; Ir 2.72 2.08 12.40; Ir 0.00 6.60 11.22; Ir 0.00 -7.97 -10.85; Ir 0.00 -6.07 12.40"}, "run_times": ["relaxations with the learned potential PET-MAD, which propose the guest's sites, 3 runs (108 to 152 atoms): 82 to 705 s each on 16 vCPUs (AMD EPYC).", "r²SCAN relaxation, 3 runs (108 to 109 atoms): 135 to 158 s each on 8 vCPUs (AMD EPYC).", "r²SCAN single point, with a search for lower electronic states, in the DFT code, 3 runs (108 to 152 atoms): 302 to 891 s each on 16 vCPUs (AMD EPYC).", "PBEsol stresses of the perfect crystal, for its lattice, in the DFT code (1 atoms): 5 s on 16 vCPUs (AMD EPYC).", "PBEsol single point, with a search for lower electronic states, in the DFT code, 2 runs (108 atoms): 121 to 139 s each on 8 vCPUs (AMD EPYC).", "RPBE stresses of the perfect crystal, for its lattice, in the DFT code (1 atoms): 5 s on 16 vCPUs (AMD EPYC).", "RPBE single point, with a search for lower electronic states, in the DFT code, 2 runs (108 atoms): 145 to 169 s each on 8 vCPUs (AMD EPYC).", "r²SCAN relaxation, 2 runs (152 atoms): 17 to 19 s each on one H200.", "r²SCAN relaxation, 8 runs (152 to 153 atoms): 157 to 1,406 s each on 16 vCPUs (AMD EPYC, Intel Xeon).", "r²SCAN single point, with a search for lower electronic states, in the DFT code, 7 runs (152 to 153 atoms): 49 to 83 s each on one H200.", "PBEsol single point, with a search for lower electronic states, in the DFT code, 3 runs (152 to 153 atoms): 26 to 31 s each on one H200.", "RPBE single point, with a search for lower electronic states, in the DFT code, 3 runs (152 to 153 atoms): 24 to 31 s each on one H200.", "r²SCAN relaxation, 6 runs (151 to 153 atoms): 24 to 27 s each on one H100.", "r²SCAN single point, with a search for lower electronic states, in the DFT code, 2 runs (152 to 153 atoms): 3,746 to 4,981 s each on 32 vCPUs (Intel Xeon).", "PBEsol single point, with a search for lower electronic states, in the DFT code, 2 runs (152 to 153 atoms): 734 to 1,965 s each on 16 vCPUs (Intel Xeon).", "RPBE single point, with a search for lower electronic states, in the DFT code (152 atoms): 1,809 s on 16 vCPUs (Intel Xeon).", "RPBE single point, with a search for lower electronic states, in the DFT code (153 atoms): 31 s on one H100."]}